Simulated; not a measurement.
{"reaction": "Si(CH3)3(N(CH3)2) + SiH4 → CH3Si(CH3)2SiH3 + HN(CH3)2", "what": "Silylation in the gas: the SiH3 of SiH4 takes the place of N(CH3)2 on Si, and that leaves with its H.", "about": "One reaction of two uncharged molecules in the gas. The first is a precursor for atomic layer or chemical vapour deposition, a fragment of one or the product of its earlier exchanges, and the other a co-reactant, etchant, by-product or radical that it may meet. Such reactions run where doses overlap, and are only analogues of those on a surface. The reaction was listed by rule, so the same pair may react faster in another way, and its molecules may never have been made. Each is taken as a monomer, though some, such as BH3 and many of Al's, dimerise. Formulas show which atoms are joined, and no multiple bonds.", "method": {"program": "PySCF 2.15.1, in Gaussian basis sets with density fitting. Elements beyond Kr have scalar-relativistic core potentials, and lighter ones no relativity.", "search": "The learned potential OrbMol-v2 searched each molecule's shapes, conformers and spins. It sought the path from random guesses with the bonds half made, and by drawing the free molecules together, and followed each saddle down on both sides. Isomers of one complex are taken to interconvert freely.", "structures": "The lowest few forms of each molecule and the lowest path's saddles were relaxed in ωB97X-D3(BJ), in def2-TZVP with def2-SVP on C and H. So were that path's intermediates, and the reactants' complex and the deepest one where the potential binds them by over 34 kJ/mol, in one whole spin. That functional also gave the harmonic vibrations (by finite differences), the dipoles, the Mayer bond orders and the Hirshfeld charges, whose free atoms are spherical, spin-restricted Hartree–Fock ones.", "energies": "Single points on those structures in def2-TZVPD, with no counterpoise correction. ωB97M-V is the main method, and each molecule has the spin that is lowest in it. Open shells are unrestricted, and so is a singlet saddle, pair's complex or molecule with a partly filled d shell, where ωB97X-D3(BJ) finds that lower. Those states were tested for stability only in that functional, from which the others start. The d⁰ molecules of Cr, Ru and Os were tested too, unless a doubt says otherwise, but are taken as open shells only where all four functionals prefer that by 8 kJ/mol or more, since exact exchange favours it. Other singlet molecules are restricted and untested. r²SCAN has no exact exchange, and usually puts barriers too low. Spin–orbit coupling is left out, but for the levels of free O, OH and halogen atoms, which are from separate first-order PBE0 runs in our DFT code.", "CCSD(T)": "On restricted Hartree–Fock orbitals with a frozen core, in def2-TZVPP, plus MP2's change on going to def2-QZVPP. It isn't extrapolated to a complete basis. Transition metals' outer s and p shells, and the d shells of Ga to Br and In to I, are correlated in these valence bases with no counterpoise correction, which overbinds their saddles and complexes (by up to 26 kJ/mol, or 39%, in a few tests in MP2).", "thermal_terms": "Ideal gases at 1 bar, of rigid rotors with unscaled harmonic vibrations, each in one conformer. The entropy of modes under about 100 cm⁻¹ is damped by Grimme's formula. All the methods share these terms.", "rates": "Transition-state theory from the free reactants over each saddle, with Eckart's tunnelling. That is in series with their meeting, as hard spheres 5 Å across, and with the products' parting, by detailed balance with such a meeting (or for a single product, with its falling apart at kT/h). They're forward rates, in the limit of high pressure, with any complex in a steady state. An error of 10 kJ/mol changes one eightfold at 300 °C. The shared entropies' error can be tenfold too, and isn't in the spread."}, "known_errors": ["Against measurements on small molecules, ωB97M-V missed three of our five marks. Its reaction enthalpies are off by 7 kJ/mol on average (8%) in 27 cases with no transition metal, which passed, and by 20 (24%) in 14 with one, which missed. Its 16 rates of abstraction are off threefold on average, which passed. Its 12 other rates are off twentyfold, and their changes between like cases by 106%, which missed. The worst are its only two of transition metals: Ti(NMe2)4 with NH3 is ten million times too slow, for no known reason, and Fe(CO)4 with H2, which changes spin, 20,000 times too fast. Its 20 activation energies are off by 7 kJ/mol (42%), which missed. In that order CCSD(T), which lacks that Ti case, is off by 6%, 16%, elevenfold, eightfold and 21%. Four more cases have no calculated rate. Nearly all the rates are of silanes and germanes, and none is of Mo, W, Ru, Rh or Ir, nor of an exchange between centres, a silylation, an addition to an oxo or a transfer of O.", "In 47 random cases with a rate, most of them small, a separate search from other random starts gave one over ten times higher in 1 (2%), by 300,000 times, and over ten times lower in 2.", "DFT refines only the potential's lowest saddle for a stage, unless that fails. "], "molecules": {"Si(CH3)3(N(CH3)2)": {"spin": "singlet", "reacting_bonds": ["Si–N 1.74 Å, order 1.07"], "charges_e": ["Si +0.41"], "dipole_D": 0.31, "symmetry_number": 1}, "SiH4": {"spin": "singlet", "reacting_bonds": ["H–Si 1.48 Å, order 0.96"], "dipole_D": 0.0, "symmetry_number": 12}, "CH3Si(CH3)2SiH3": {"spin": "singlet", "reacting_bonds": ["Si–Si 2.33 Å, order 0.93"], "charges_e": ["Si +0.29"], "dipole_D": 1.33, "symmetry_number": 3}, "HN(CH3)2": {"spin": "singlet", "reacting_bonds": ["H–N 1.01 Å, order 0.98"], "dipole_D": 1.07, "symmetry_number": 1}}, "reaction_enthalpy_at_298_K_kJ_mol": {"ωB97M-V": 69.8, "PW6B95-D3(BJ)": 58.5, "PBE0-D3(BJ)": 49.7, "r²SCAN-D4": 59.2, "CCSD(T)": 66.3, "range": "20.1 kJ/mol, 33% of their mean size", "signs": "agree"}, "of_which_zero_point_kJ_mol": 9.4, "reaction_entropy_at_298_K_J_mol_K": 26.4, "ωB97M-V_reaction_free_energy_at_1_bar_kJ_mol": {"100 °C": 59.7, "200 °C": 56.8, "300 °C": 53.8, "400 °C": 50.8}, "paths": [{"whole_spin": "singlet", "tries": 176, "path": "The lowest found. A lower one may exist.", "stages": [{"imaginary_mode_cm-1": "158i", "enthalpy_over_the_free_reactants_at_298_K_kJ_mol": {"ωB97M-V": 188.4, "PW6B95-D3(BJ)": 181.0, "PBE0-D3(BJ)": 168.2, "r²SCAN-D4": 180.6, "CCSD(T)": 192.0, "range": "23.8 kJ/mol, 13% of their mean size", "signs": "agree"}, "of_which_zero_point_kJ_mol": 14.8, "entropy_at_298_K_J_mol_K": -154.5, "parting": ["Si–N 1.93 Å, order 0.68", "H–Si 2.36 Å, order 0.18"], "forming": ["Si–Si 2.98 Å, order 0.45", "H–N 1.04 Å, order 0.82"], "charge_on_the_first_reactants_atoms_e": 0.33, "structure_Å": "C 0.00 0.00 0.00; H 0.76 0.72 0.32; H 0.12 -0.20 -1.07; H 0.13 -0.94 0.56; N -1.34 0.55 0.26; C -2.43 -0.33 -0.20; H -2.25 -1.36 0.14; H -3.37 0.04 0.23; H -2.49 -0.31 -1.30; Si -1.64 2.38 -0.26; C -3.38 2.94 -0.67; H -3.79 3.60 0.10; H -3.38 3.47 -1.64; H -4.06 2.08 -0.76; C -0.45 3.53 0.62; H 0.18 4.08 -0.10; H -1.00 4.25 1.25; H 0.21 2.97 1.30; C -0.88 2.19 -1.99; H -1.39 1.44 -2.62; H -0.99 3.16 -2.51; H 0.20 1.96 -1.99; Si -2.96 2.22 2.41; H -4.42 1.78 2.33; H -2.61 1.80 3.82; H -3.11 3.72 2.57; H -1.52 0.74 1.27"}]}], "rates": {"°C": [100, 200, 300, 400], "log10_rate_constant_cm3_per_molecule_and_s": {"ωB97M-V": [-40.8, -35.1, -31.3, -28.6], "PW6B95-D3(BJ)": [-39.8, -34.3, -30.6, -28.0], "PBE0-D3(BJ)": [-38.0, -32.8, -29.4, -27.0], "r²SCAN-D4": [-39.7, -34.2, -30.6, -28.0], "CCSD(T)": [-41.3, -35.5, -31.6, -28.9], "range": [3.3, 2.7, 2.2, 1.9]}, "ωB97M-V_log10_chance_per_collision": [-31.5, -25.8, -22.0, -19.3], "ωB97M-V_limited_at_300_°C_by": "a saddle", "ωB97M-V_tunnelling_factor_at_the_highest_saddle": [1.0, 1.0, 1.0, 1.0]}, "run_times": ["search over shapes, conformers and spins, with the learned potential OrbMol-v2, 4 runs (5 to 22 atoms): 13 to 74 s each on 4 vCPUs (AMD EPYC, Intel Xeon).", "ωB97X-D3(BJ) relaxations and vibrations, and single points in four functionals, in PySCF, 2 runs (17 to 22 atoms): 369 to 660 s each on 8 vCPUs (AMD EPYC).", "ωB97X-D3(BJ) relaxations and vibrations, and single points in four functionals, in PySCF, 2 runs (5 to 10 atoms): 24 to 95 s each on 4 vCPUs (AMD EPYC).", "search for a reaction's path, with the learned potential OrbMol-v2, 2 runs (27 atoms): 1,257 to 1,412 s each on 16 vCPUs (AMD EPYC).", "ωB97X-D3(BJ) saddle search and vibrations, and single points in four functionals, in PySCF (27 atoms): 3,035 s on 8 vCPUs (AMD EPYC).", "CCSD(T) in a triple-zeta basis, and MP2 in that and a quadruple-zeta one, in PySCF, 2 runs (22 to 27 atoms): 2,165 to 4,685 s each on 32 vCPUs (AMD EPYC).", "CCSD(T) in a triple-zeta basis, and MP2 in that and a quadruple-zeta one, in PySCF, 2 runs (5 to 10 atoms): 38 to 91 s each on 4 vCPUs (AMD EPYC).", "CCSD(T) in a triple-zeta basis, and MP2 in that and a quadruple-zeta one, in PySCF (17 atoms): 1,156 s on 16 vCPUs (AMD EPYC)."]}